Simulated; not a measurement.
{"series": "On fluorinated rutile SnO₂(110), with 9.3 F per nm², one Sn atom takes one NH₃ after another", "what_changes": "their number", "about": "These values are gathered from the members' own records, and the series may have further members that aren't given here. A pair of members is compared in the methods that have both. The methods disagree on it if two put it in opposite orders, each by more than any stated margin, and it's otherwise too close to tell if one is within that margin. Signs are counted likewise. A percentage is null where the mean size is within the margin. Agreement between methods doesn't show that they're right.", "quantities": [{"quantity": "the energy to take up the last ligand, in eV", "methods_and_checks": ["A model of a step in thermal atomic layer etching. Materials and reagents are varied systematically, so this pair needn't be a known or workable etch. Each value is the energy of its equation's right side less the left, so a large positive one is a very unfavourable step. What isn't in square brackets is a gas. Each gas is the one written molecule, though some would condense or form dimers, as those of Al and Ga do strongly. Plane-wave PAW DFT, with no zero-point terms. Learned potentials proposed the structures, r²SCAN+rVV10 converged them, and any other method is a single point on those. RPBE has no dispersion term, so can put a state that dispersion binds, as it does a large adsorbed molecule, far too high. This sort of step hasn't been checked against measurements on surfaces. With two or more ligands on the atom, one search alone can miss a far lower form. "], "members": [{"member": "1", "note": "[surface] + NH₃ → [Sn with 1 NH₃]. With 1 NH₃, 1 of the surface's own F has gone to a new site, and that state's energy includes this, on which the methods can differ much. Its own record lists a doubt.", "r²SCAN+rVV10": -1.06, "HSE06-D3(BJ)": -0.99, "rev-vdW-DF2": -0.92, "RPBE": -0.23, "ωB97M-V": -1.03}, {"member": "2", "note": "[Sn with 1 NH₃] + NH₃ → [Sn with 2 NH₃]. With 1 NH₃, 1 of the surface's own F has gone to a new site, and that state's energy includes this, on which the methods can differ much. With 2 NH₃, 1 of the surface's own F has gone to a new site, and that state's energy includes this, on which the methods can differ much. In r²SCAN+rVV10 the last NH₃'s uptake costs energy. Only forms that hold it on this Sn atom were counted, so that state may be a forced one, whose energy includes the cost of opening the site, or a lower form was missed. By a learned potential, the surface with 2 NH₃ on its Sn atom is metastable by about 1.6 eV. Its own record lists a doubt.", "r²SCAN+rVV10": 0.46, "HSE06-D3(BJ)": 0.57, "rev-vdW-DF2": 0.46, "RPBE": 0.99, "ωB97M-V": 0.52}], "agreement": {"margin": 0.03, "all methods but RPBE": {"on_each_member's_sign": {"agree": 2, "disagree": 0}, "on_each_pair's_order": {"agree": 1, "disagree": 0}}, "all methods": {"on_each_member's_sign": {"agree": 2, "disagree": 0}, "on_each_pair's_order": {"agree": 1, "disagree": 0}}, "HSE06-D3(BJ) against r²SCAN+rVV10": {"on_each_member's_sign": {"agree": 2, "disagree": 0}, "on_each_pair's_order": {"agree": 1, "disagree": 0}, "mean_difference": 0.09, "mean_absolute_difference_as_percent_of_the_mean_size": 11.8, "mean_absolute_difference_in_changes_between_members_as_percent_of_their_mean_size": 2.6}, "rev-vdW-DF2 against r²SCAN+rVV10": {"on_each_member's_sign": {"agree": 2, "disagree": 0}, "on_each_pair's_order": {"agree": 1, "disagree": 0}, "mean_difference": 0.07, "mean_absolute_difference_as_percent_of_the_mean_size": 9.2, "mean_absolute_difference_in_changes_between_members_as_percent_of_their_mean_size": 9.2}, "ωB97M-V against r²SCAN+rVV10": {"on_each_member's_sign": {"agree": 2, "disagree": 0}, "on_each_pair's_order": {"agree": 1, "disagree": 0}, "mean_difference": 0.045, "mean_absolute_difference_as_percent_of_the_mean_size": 5.9, "mean_absolute_difference_in_changes_between_members_as_percent_of_their_mean_size": 2.0}, "RPBE against r²SCAN+rVV10": {"on_each_member's_sign": {"agree": 2, "disagree": 0}, "on_each_pair's_order": {"agree": 1, "disagree": 0}, "mean_difference": 0.68, "mean_absolute_difference_as_percent_of_the_mean_size": 89.5, "mean_absolute_difference_in_changes_between_members_as_percent_of_their_mean_size": 19.7}}}, {"quantity": "the energy for the atom to leave with its ligands, in eV", "methods_and_checks": ["A model of a step in thermal atomic layer etching. Materials and reagents are varied systematically, so this pair needn't be a known or workable etch. Each value is the energy of its equation's right side less the left, so a large positive one is a very unfavourable step. What isn't in square brackets is a gas. Each gas is the one written molecule, though some would condense or form dimers, as those of Al and Ga do strongly. Plane-wave PAW DFT, with no zero-point terms. Learned potentials proposed the structures, r²SCAN+rVV10 converged them, and any other method is a single point on those. RPBE has no dispersion term, so can put a state that dispersion binds, as it does a large adsorbed molecule, far too high. This sort of step hasn't been checked against measurements on surfaces. With two or more ligands on the atom, one search alone can miss a far lower form. "], "members": [{"member": "1", "note": "[Sn with 1 NH₃] → [vacancy] + SnF₄(NH₃). With 1 NH₃, 1 of the surface's own F has gone to a new site, and that state's energy includes this, on which the methods can differ much. Its own record lists a doubt.", "r²SCAN+rVV10": 5.64, "HSE06-D3(BJ)": 5.45, "rev-vdW-DF2": 4.4, "RPBE": 1.97, "ωB97M-V": 5.72}, {"member": "2", "note": "[Sn with 2 NH₃] → [vacancy] + SnF₄(NH₃)₂. With 2 NH₃, 1 of the surface's own F has gone to a new site, and that state's energy includes this, on which the methods can differ much. In r²SCAN+rVV10 the last NH₃'s uptake costs energy. Only forms that hold it on this Sn atom were counted, so that state may be a forced one, whose energy includes the cost of opening the site, or a lower form was missed. By a learned potential, the surface with 2 NH₃ on its Sn atom is metastable by about 1.6 eV. Its own record lists a doubt.", "r²SCAN+rVV10": 3.99, "HSE06-D3(BJ)": 3.81, "rev-vdW-DF2": 2.91, "RPBE": 0.25, "ωB97M-V": 4.08}], "agreement": {"margin": 0.03, "all methods but RPBE": {"on_each_member's_sign": {"agree": 2, "disagree": 0}, "on_each_pair's_order": {"agree": 1, "disagree": 0}}, "all methods": {"on_each_member's_sign": {"agree": 2, "disagree": 0}, "on_each_pair's_order": {"agree": 1, "disagree": 0}}, "HSE06-D3(BJ) against r²SCAN+rVV10": {"on_each_member's_sign": {"agree": 2, "disagree": 0}, "on_each_pair's_order": {"agree": 1, "disagree": 0}, "mean_difference": -0.185, "mean_absolute_difference_as_percent_of_the_mean_size": 3.8, "mean_absolute_difference_in_changes_between_members_as_percent_of_their_mean_size": 0.6}, "rev-vdW-DF2 against r²SCAN+rVV10": {"on_each_member's_sign": {"agree": 2, "disagree": 0}, "on_each_pair's_order": {"agree": 1, "disagree": 0}, "mean_difference": -1.16, "mean_absolute_difference_as_percent_of_the_mean_size": 24.1, "mean_absolute_difference_in_changes_between_members_as_percent_of_their_mean_size": 9.7}, "ωB97M-V against r²SCAN+rVV10": {"on_each_member's_sign": {"agree": 2, "disagree": 0}, "on_each_pair's_order": {"agree": 1, "disagree": 0}, "mean_difference": 0.085, "mean_absolute_difference_as_percent_of_the_mean_size": 1.8, "mean_absolute_difference_in_changes_between_members_as_percent_of_their_mean_size": 0.6}, "RPBE against r²SCAN+rVV10": {"on_each_member's_sign": {"agree": 2, "disagree": 0}, "on_each_pair's_order": {"agree": 1, "disagree": 0}, "mean_difference": -3.71, "mean_absolute_difference_as_percent_of_the_mean_size": 76.9, "mean_absolute_difference_in_changes_between_members_as_percent_of_their_mean_size": 4.2}}}, {"quantity": "the energy of the whole removal from this site, in eV", "methods_and_checks": ["A model of a step in thermal atomic layer etching. Materials and reagents are varied systematically, so this pair needn't be a known or workable etch. Each value is the energy of its equation's right side less the left, so a large positive one is a very unfavourable step. What isn't in square brackets is a gas. Each gas is the one written molecule, though some would condense or form dimers, as those of Al and Ga do strongly. Plane-wave PAW DFT, with no zero-point terms. Learned potentials proposed the structures, r²SCAN+rVV10 converged them, and any other method is a single point on those. RPBE has no dispersion term, so can put a state that dispersion binds, as it does a large adsorbed molecule, far too high. This sort of step hasn't been checked against measurements on surfaces. With two or more ligands on the atom, one search alone can miss a far lower form. "], "members": [{"member": "1", "note": "[surface] + NH₃ → [vacancy] + SnF₄(NH₃). Its own record lists a doubt.", "r²SCAN+rVV10": 4.58, "HSE06-D3(BJ)": 4.46, "rev-vdW-DF2": 3.48, "RPBE": 1.74, "ωB97M-V": 4.7}, {"member": "2", "note": "[surface] + 2 NH₃ → [vacancy] + SnF₄(NH₃)₂. Its own record lists a doubt.", "r²SCAN+rVV10": 3.38, "HSE06-D3(BJ)": 3.39, "rev-vdW-DF2": 2.46, "RPBE": 1.02, "ωB97M-V": 3.58}], "agreement": {"margin": 0.03, "all methods but RPBE": {"on_each_member's_sign": {"agree": 2, "disagree": 0}, "on_each_pair's_order": {"agree": 1, "disagree": 0}}, "all methods": {"on_each_member's_sign": {"agree": 2, "disagree": 0}, "on_each_pair's_order": {"agree": 1, "disagree": 0}}, "HSE06-D3(BJ) against r²SCAN+rVV10": {"on_each_member's_sign": {"agree": 2, "disagree": 0}, "on_each_pair's_order": {"agree": 1, "disagree": 0}, "mean_difference": -0.055, "mean_absolute_difference_as_percent_of_the_mean_size": 1.6, "mean_absolute_difference_in_changes_between_members_as_percent_of_their_mean_size": 10.8}, "rev-vdW-DF2 against r²SCAN+rVV10": {"on_each_member's_sign": {"agree": 2, "disagree": 0}, "on_each_pair's_order": {"agree": 1, "disagree": 0}, "mean_difference": -1.01, "mean_absolute_difference_as_percent_of_the_mean_size": 25.4, "mean_absolute_difference_in_changes_between_members_as_percent_of_their_mean_size": 15.0}, "ωB97M-V against r²SCAN+rVV10": {"on_each_member's_sign": {"agree": 2, "disagree": 0}, "on_each_pair's_order": {"agree": 1, "disagree": 0}, "mean_difference": 0.16, "mean_absolute_difference_as_percent_of_the_mean_size": 4.0, "mean_absolute_difference_in_changes_between_members_as_percent_of_their_mean_size": 6.7}, "RPBE against r²SCAN+rVV10": {"on_each_member's_sign": {"agree": 2, "disagree": 0}, "on_each_pair's_order": {"agree": 1, "disagree": 0}, "mean_difference": -2.6, "mean_absolute_difference_as_percent_of_the_mean_size": 65.3, "mean_absolute_difference_in_changes_between_members_as_percent_of_their_mean_size": 40.0}}}]}